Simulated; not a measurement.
{"material": "I4/mcm TiSb₂(101) on P-3m1 Ag₂BaS₂(10-11)", "family": "metals on semiconductors and insulators", "design": {"substrate": "Ag2BaS2", "film": "TiSb2", "fit": 1}, "method": "One abrupt interface between two stoichiometric slabs in vacuum, at 0 K, with the film strained to the substrate. Indices are on the axes of each space group's standard setting. Each crystal was relaxed beforehand in r²SCAN+rVV10 in VASP. The learned potential PET-MAD ranked its faces and endings, and with D3 chose the arrangement, and but for magnetic metals and some other magnets set the film's thinning and inner displacements and each slab's far face, which DFT holds as they are. r²SCAN+rVV10 in our DFT code (PAW, 480 eV, dipole correction) relaxed up to 6 Å on each side of the interface, and the same atoms of each slab alone, for up to three pairs of endings. The values are those of the pair with the highest work of separation less the cost of its two cuts, which is the potential's less what the bare slabs gain in DFT. Band edges are those of the unstrained bulk crystals in HSE06, plus any spin–orbit shift from r²SCAN in VASP, lined up by the atoms' potentials in each slab's middle, and followed to the interface along any field there.", "check_against_measurements": {"summary": "The barriers were compared with published measurements on 249 pairs, whatever face was measured and with a pair's two barriers related by its measured gap, and were 0.45 eV off for electrons and 0.53 for holes (root mean square), with the largest misses on wide gaps. Their differences between two substrates under one metal beat predicting none, though for electrons only narrowly without the gaps of over 5 eV, but those between two metals on one substrate didn't: they were 0.44 eV off against 0.38, though 70% of those measured at 0.2 eV or more had the right sign. The works were compared with those of 62 pairs, mostly from liquid drops on ceramics or glass and then raised by 28% (the median by which the solid metals' calculated surface energies exceed their liquids' measured surface tensions), and were 0.76 J/m² too high on average, most of all on nitrides, SiC and diamond, and their differences were worse than predicting none (1.04 against 0.54 J/m²). The dipole is unchecked. Where two metals' barriers were calculated to differ by 0.65 eV or more, the measured difference was typically a third of that, so a ranking of metals is the calculation's, and may not hold in real contacts. The 25 electron barriers that were calculated at 0.6 eV or less, with 1.5 eV or more for holes, were 0.5 eV too low on average. About a fifth of the library was added after this comparison: most of its magnets, ordered alloys and semimetals, every crystal of over 24 atoms, and those with Pr, Nd or a noble gas. Eleven electron barriers with those metals, seven of them Cr's, were then 0.77 eV off, or 0.43 without Cr on BN, which was 2.2 eV too low. Three more were stopped unfinished.", "properties": {"electron barrier": {"bar": "missed, with an error in a change of substrate of 0.63 eV, against a bar of 0.40 and 1.31 for predicting no change", "least_change_taken_as_resolved": "0.65 eV"}, "hole barrier": {"bar": "missed, with an error in a change of substrate of 0.80 eV, against a bar of 0.40 and 1.71 for predicting no change", "least_change_taken_as_resolved": "0.8 eV"}}, "failed": {"a barrier's change between two metals on one substrate": "an error of 0.44 eV, against a bar of 0.40 and 0.38 for predicting no change", "work of separation": "an error in a change of 1.04 J/m², against a bar of 0.45 and 0.54 for predicting no change"}}, "known_limit": "Against measurements of liquid metals on crystals with a gap, this method's works of separation did worse than predicting no change. They are those of ideal, clean faces, and can be many times the measured ones, above all on diamond, SiC and nitrides.", "warnings": ["Nothing tests whether the two crystals would react, or whether this interface could be grown. Other faces, endings or oxygen contents can give very different values."], "caution": "Some of these results are doubtful; see the notes after them.", "substrate": {"formula": "Ag2BaS2", "space_group": "P-3m1", "lattice_lengths_A": [4.353, 4.353, 7.203], "face": "(10-11)", "cells_in_the_ending": 1, "outer_planes_before_relaxing": "Ag, BaS at 0.8 Å, S at 1.2 Å, Ag at 1.9 Å", "hse06_gap_eV": 1.99, "r2scan_rvv10_gap_without_spin_orbit_coupling_eV": 1.36, "spin_orbit_coupling_included": true, "bare_ionisation_energy_eV": 4.83, "bare_electron_affinity_eV": 2.84}, "film": {"formula": "TiSb2", "space_group": "I4/mcm", "lattice_lengths_A": [6.677, 6.677, 5.785], "face": "(101)", "cells_in_the_ending": 1, "outer_planes_before_relaxing": "Sb, Ti at 0.4 Å, Sb at 0.9 Å, Sb at 2.2 Å", "note": "The lattice lengths are the unstrained crystal's, and the bare levels the strained film's.", "bare_work_function_eV": 4.46}, "fit": "5 cells of TiSb₂(101) on 4 of Ag₂BaS₂(10-11), with [10-1] along [1-210], in 141.5 Å² and 230 atoms; the film is strained by −1.5% and −2.6% in the plane and +1.8% along its normal", "values": {"electron_barrier_eV": 0.41, "hole_barrier_eV": 1.58, "work_of_separation_J_per_m2": 0.71, "shortest_distance_across_A": 2.39, "interface_dipole_eV": 1.21}, "standard_errors": {}, "definitions": {"electron_barrier_eV": "The substrate's conduction edge less the Fermi level.", "hole_barrier_eV": "The Fermi level less the substrate's valence edge.", "work_of_separation_J_per_m2": "The energy to part the interface into two relaxed slabs, with the film still strained.", "shortest_distance_across_A": "The shortest distance between an atom of the substrate and one of the film.", "interface_dipole_eV": "How far joining raises the film's levels against the substrate's, from where a common vacuum level puts them."}, "search": ["the learned potential PET-MAD, with D3's dispersion, relaxed 32 placings, and has a work of separation of 0.80 J/m² for this one", "Ag₂BaS₂ ends, before relaxing and in one cell of its face, in Ag, BaS at 0.8 Å, S at 1.2 Å, Ag at 1.9 Å", "TiSb₂ ends, before relaxing and in one cell of its face, in Sb, Ti at 0.4 Å, Sb at 0.9 Å, Sb at 2.2 Å"], "other_endings": [], "bonding": "shortest distance across 2.39 Å (Ti–S, the film's atom first); contacts within 1.17 times their covalent radii and 0.7 Å of both atoms' shortest: Ti–S 2.1 per nm² at 2.39–2.65 Å, Sb–Ag 5.7 per nm² at 2.72–3.21 Å, Ti–Ag 2.1 per nm² at 2.83–3.23 Å, Sb–Ba 3.5 per nm² at 3.42–4.01 Å, Ti–Ba 0.7 per nm² at 3.94 Å", "structure": {"cell_A": [[8.705, 0.0, 0.0], [-4.353, 16.259, 0.0], [0.0, 0.0, 50.4]], "symbols": "Ag S Ba S Ag Ag S Ba S Ag Ag S Ba S Ag Ag S Ba S Ag Ag S Ba S Ag Ag S Ba S Ag Ag S Ba S Ag Ag S Ba S Ag Ag S Ba S Ag Ag S Ba S Ag Ag S Ba S Ag Ag S Ba S Ag Ag S Ba S Ag Ag S Ba S Ag Ag S Ba S Ag Ag S Ba S Ag Ag S Ba S Ag Ag S Ba S Ag Ag S Ba S Ag Ag S Ba S Ag Ag S Ba S Ag Ag S Ba S Ag Ag S Ba S Ag Ag S Ba S Ag Ag S Ba S Ag Ag S Ba S Ag Ag S Ba S Ag Ag S Ba S Ag Sb Ti Sb Sb Ti Sb Sb Ti Sb Sb Ti Sb Sb Ti Sb Sb Ti Sb Sb Ti Sb Sb Ti Sb Sb Ti Sb Sb Ti Sb Sb Ti Sb Sb Ti Sb Sb Ti Sb Sb Ti Sb Sb Ti Sb Sb Ti Sb Sb Ti Sb Sb Ti Sb Sb Ti Sb Sb Ti Sb Sb Ti Sb Sb Ti Sb Sb Ti Sb Sb Ti Sb Sb Ti Sb Sb Ti Sb Sb Ti Sb Sb Ti Sb Sb Ti Sb Sb Ti Sb", "substrate_atoms": 140, "positions_from_the_learned_potential_A": [[-0.0, 2.37, 7.66], [2.18, 3.65, 7.48], [-0.0, 5.8, 7.74], [2.17, 7.98, 8.11], [2.18, 1.09, 8.99], [2.18, 3.97, 10.08], [-0.0, 5.31, 10.86], [2.17, 7.5, 11.19], [2.18, 1.63, 11.49], [0.0, 2.96, 12.16], [-0.0, 5.7, 13.56], [2.18, 7.05, 14.27], [2.18, 1.14, 14.53], [-0.0, 3.35, 14.79], [2.18, 4.71, 15.5], [2.18, 7.45, 16.9], [2.18, 0.67, 17.61], [0.0, 2.89, 17.87], [2.18, 5.1, 18.13], [0.0, 6.45, 18.84], [2.18, 1.07, 20.24], [0.0, 2.42, 20.95], [2.18, 4.63, 21.21], [-0.0, 6.85, 21.47], [0.0, 0.07, 22.18], [-0.0, 2.81, 23.58], [2.13, 4.16, 24.35], [-0.1, 6.3, 24.67], [0.04, 0.44, 24.82], [2.23, 1.6, 25.07], [2.77, 3.93, 26.75], [-0.61, 6.19, 28.65], [0.22, 0.02, 27.91], [2.58, 2.56, 28.76], [0.19, 3.74, 29.02], [-2.18, 10.5, 7.66], [-0.0, 11.78, 7.48], [-2.18, 13.93, 7.74], [-0.0, 16.11, 8.11], [-0.0, 9.22, 8.99], [-0.0, 12.1, 10.08], [-2.18, 13.44, 10.86], [-0.0, 15.63, 11.19], [-0.0, 9.76, 11.49], [-2.18, 11.09, 12.16], [-2.18, 13.83, 13.56], [0.0, 15.18, 14.27], [0.0, 9.27, 14.53], [-2.18, 11.48, 14.79], [0.0, 12.84, 15.5], [-0.0, 15.58, 16.9], [0.0, 8.8, 17.61], [-2.18, 11.02, 17.87], [-0.0, 13.23, 18.13], [-2.18, 14.58, 18.84], [-0.0, 9.2, 20.24], [-2.18, 10.55, 20.95], [0.0, 12.76, 21.21], [-2.18, 14.98, 21.47], [-2.18, 8.2, 22.18], [-2.18, 10.94, 23.58], [0.05, 12.29, 24.24], [-2.11, 14.44, 24.58], [-2.22, 8.52, 24.85], [-0.03, 9.91, 25.41], [0.2, 12.81, 26.98], [-2.03, 14.04, 27.57], [6.13, 8.49, 28.06], [-0.26, 10.42, 27.89], [-2.66, 12.38, 29.28], [4.35, 2.37, 7.66], [6.53, 3.65, 7.48], [4.35, 5.8, 7.74], [6.53, 7.98, 8.11], [6.53, 1.09, 8.99], [6.53, 3.97, 10.08], [4.35, 5.31, 10.86], [6.53, 7.5, 11.19], [6.53, 1.63, 11.49], [4.35, 2.96, 12.16], [4.35, 5.7, 13.56], [6.53, 7.05, 14.27], [6.53, 1.14, 14.53], [4.35, 3.35, 14.79], [6.53, 4.71, 15.5], [6.53, 7.45, 16.9], [6.53, 0.67, 17.61], [4.35, 2.89, 17.87], [6.53, 5.1, 18.13], [4.35, 6.45, 18.84], [6.53, 1.07, 20.24], [4.35, 2.42, 20.95], [6.53, 4.63, 21.21], [4.35, 6.85, 21.47], [4.35, 0.07, 22.18], [4.35, 2.81, 23.58], [6.52, 4.13, 24.26], [4.35, 6.33, 24.49], [4.43, 0.45, 24.96], [6.54, 1.91, 25.66], [5.72, 4.29, 27.6], [4.14, 6.17, 27.44], [4.54, 0.03, 28.25], [6.9, 2.24, 28.18], [3.57, 5.12, 29.65], [2.18, 10.5, 7.66], [4.35, 11.78, 7.48], [2.18, 13.93, 7.74], [4.35, 16.11, 8.11], [4.35, 9.22, 8.99], [4.35, 12.1, 10.08], [2.18, 13.44, 10.86], [4.35, 15.63, 11.19], [4.35, 9.76, 11.49], [2.18, 11.09, 12.16], [2.18, 13.83, 13.56], [4.35, 15.18, 14.27], [4.35, 9.27, 14.53], [2.18, 11.48, 14.79], [4.35, 12.84, 15.5], [4.35, 15.58, 16.9], [4.35, 8.8, 17.61], [2.18, 11.02, 17.87], [4.35, 13.23, 18.13], [2.18, 14.58, 18.84], [4.35, 9.2, 20.24], [2.18, 10.55, 20.95], [4.35, 12.76, 21.21], [2.18, 14.98, 21.47], [2.18, 8.2, 22.18], [2.18, 10.94, 23.58], [4.38, 12.22, 24.42], [2.21, 14.52, 24.56], [2.1, 8.48, 24.82], [4.28, 9.76, 25.06], [4.23, 12.48, 27.07], [2.34, 14.14, 27.55], [1.79, 8.18, 27.93], [3.77, 10.35, 28.97], [1.44, 11.57, 29.31], [1.76, 1.79, 42.92], [4.12, 16.05, 42.35], [-2.05, 14.82, 42.19], [4.03, 0.58, 40.83], [2.33, 15.88, 40.2], [0.6, 0.67, 39.78], [-2.22, 14.92, 38.47], [0.43, 15.93, 38.02], [3.07, 1.9, 37.58], [0.24, 0.64, 36.24], [-1.46, 15.9, 35.8], [5.52, 0.66, 35.37], [2.69, 1.9, 34.0], [-3.4, 15.92, 33.67], [-0.72, 14.97, 33.09], [5.21, 0.72, 31.73], [3.48, 15.84, 31.56], [1.61, 0.53, 31.08], [1.76, 8.3, 42.92], [-0.24, 6.29, 42.35], [2.3, 5.07, 42.19], [4.03, 7.09, 40.83], [6.69, 6.12, 40.2], [0.6, 7.17, 39.78], [2.13, 5.16, 38.47], [4.78, 6.18, 38.02], [3.07, 8.4, 37.58], [0.24, 7.15, 36.24], [2.89, 6.14, 35.79], [5.54, 7.13, 35.35], [2.74, 8.42, 34.01], [0.99, 6.16, 33.58], [3.68, 5.2, 33.06], [5.36, 7.24, 31.69], [-0.75, 6.07, 31.02], [2.04, 7.03, 31.08], [6.12, 5.05, 42.92], [4.12, 3.04, 42.35], [6.65, 1.82, 42.19], [-0.32, 3.83, 40.83], [2.33, 2.87, 40.2], [4.95, 3.92, 39.78], [6.49, 1.91, 38.47], [0.43, 2.92, 38.02], [-1.29, 5.15, 37.58], [4.6, 3.89, 36.24], [7.23, 2.89, 35.78], [1.18, 3.9, 35.35], [7.05, 5.14, 33.96], [5.29, 2.93, 33.56], [7.93, 1.94, 33.1], [0.84, 3.89, 31.81], [3.37, 2.75, 31.17], [5.89, 3.97, 30.84], [1.76, 14.8, 42.92], [-0.24, 12.8, 42.35], [2.3, 11.57, 42.19], [4.03, 13.59, 40.83], [-2.02, 12.62, 40.2], [0.6, 13.68, 39.78], [2.13, 11.67, 38.47], [4.78, 12.68, 38.02], [3.07, 14.91, 37.58], [0.24, 13.65, 36.24], [2.9, 12.62, 35.79], [-3.17, 13.65, 35.39], [2.69, 14.9, 34.08], [0.99, 12.7, 33.64], [3.67, 11.71, 33.01], [-3.44, 13.71, 31.69], [-0.72, 12.65, 31.46], [1.65, 13.8, 30.9], [-2.59, 11.55, 42.92], [4.12, 9.54, 42.35], [-2.05, 8.32, 42.19], [-0.32, 10.34, 40.83], [2.33, 9.37, 40.2], [4.95, 10.42, 39.78], [-2.22, 8.42, 38.47], [0.43, 9.43, 38.02], [-1.29, 11.65, 37.58], [4.6, 10.4, 36.24], [-1.46, 9.38, 35.77], [1.19, 10.39, 35.36], [-1.63, 11.67, 34.04], [5.36, 9.45, 33.61], [-0.7, 8.39, 32.97], [1.04, 10.48, 31.87], [3.65, 9.47, 31.22], [-2.21, 10.26, 31.06]], "relaxed_positions_A": [[-0.0, 2.37, 7.66], [2.18, 3.65, 7.48], [-0.0, 5.8, 7.74], [2.17, 7.98, 8.11], [2.18, 1.09, 8.99], [2.18, 3.97, 10.08], [-0.0, 5.31, 10.86], [2.17, 7.5, 11.19], [2.18, 1.63, 11.49], [0.0, 2.96, 12.16], [0.0, 5.7, 13.56], [2.18, 7.05, 14.27], [2.18, 1.14, 14.53], [0.0, 3.35, 14.79], [2.18, 4.71, 15.5], [2.18, 7.45, 16.9], [2.18, 0.67, 17.61], [0.0, 2.89, 17.87], [2.18, 5.1, 18.13], [0.0, 6.45, 18.84], [2.18, 1.07, 20.24], [0.0, 2.42, 20.95], [2.18, 4.63, 21.21], [0.0, 6.85, 21.47], [0.0, 0.07, 22.18], [0.0, 2.81, 23.58], [2.14, 4.16, 24.33], [-0.08, 6.3, 24.68], [0.04, 0.44, 24.79], [2.22, 1.63, 25.05], [2.72, 3.95, 26.75], [-0.59, 6.25, 28.73], [0.24, 0.13, 27.87], [2.56, 2.54, 28.73], [0.25, 3.79, 28.93], [-2.18, 10.5, 7.66], [-0.0, 11.78, 7.48], [-2.18, 13.93, 7.74], [-0.0, 16.11, 8.11], [-0.0, 9.22, 8.99], [-0.0, 12.1, 10.08], [-2.18, 13.44, 10.86], [-0.0, 15.63, 11.19], [-0.0, 9.76, 11.49], [-2.18, 11.09, 12.16], [-2.18, 13.83, 13.56], [0.0, 15.18, 14.27], [0.0, 9.27, 14.53], [-2.18, 11.48, 14.79], [0.0, 12.84, 15.5], [0.0, 15.58, 16.9], [0.0, 8.8, 17.61], [-2.18, 11.02, 17.87], [0.0, 13.23, 18.13], [-2.18, 14.58, 18.84], [0.0, 9.2, 20.24], [-2.18, 10.55, 20.95], [0.0, 12.76, 21.21], [-2.18, 14.98, 21.47], [-2.18, 8.2, 22.18], [-2.18, 10.94, 23.58], [0.04, 12.3, 24.24], [-2.1, 14.45, 24.58], [-2.21, 8.52, 24.83], [-0.02, 9.92, 25.38], [0.22, 12.86, 26.97], [-2.04, 14.04, 27.6], [6.12, 8.51, 28.04], [-0.29, 10.46, 27.84], [-2.62, 12.32, 29.32], [4.35, 2.37, 7.66], [6.53, 3.65, 7.48], [4.35, 5.8, 7.74], [6.53, 7.98, 8.11], [6.53, 1.09, 8.99], [6.53, 3.97, 10.08], [4.35, 5.31, 10.86], [6.53, 7.5, 11.19], [6.53, 1.63, 11.49], [4.35, 2.96, 12.16], [4.35, 5.7, 13.56], [6.53, 7.05, 14.27], [6.53, 1.14, 14.53], [4.35, 3.35, 14.79], [6.53, 4.71, 15.5], [6.53, 7.45, 16.9], [6.53, 0.67, 17.61], [4.35, 2.89, 17.87], [6.53, 5.1, 18.13], [4.35, 6.45, 18.84], [6.53, 1.07, 20.24], [4.35, 2.42, 20.95], [6.53, 4.63, 21.21], [4.35, 6.85, 21.47], [4.35, 0.07, 22.18], [4.35, 2.81, 23.58], [6.53, 4.13, 24.23], [4.35, 6.32, 24.5], [4.42, 0.46, 24.94], [6.54, 1.92, 25.62], [5.64, 4.31, 27.65], [4.09, 6.18, 27.45], [4.55, 0.07, 28.27], [6.9, 2.31, 28.11], [3.43, 5.09, 29.63], [2.18, 10.5, 7.66], [4.35, 11.78, 7.48], [2.18, 13.93, 7.74], [4.35, 16.11, 8.11], [4.35, 9.22, 8.99], [4.35, 12.1, 10.08], [2.18, 13.44, 10.86], [4.35, 15.63, 11.19], [4.35, 9.76, 11.49], [2.18, 11.09, 12.16], [2.18, 13.83, 13.56], [4.35, 15.18, 14.27], [4.35, 9.27, 14.53], [2.18, 11.48, 14.79], [4.35, 12.84, 15.5], [4.35, 15.58, 16.9], [4.35, 8.8, 17.61], [2.18, 11.02, 17.87], [4.35, 13.23, 18.13], [2.18, 14.58, 18.84], [4.35, 9.2, 20.24], [2.18, 10.55, 20.95], [4.35, 12.76, 21.21], [2.18, 14.98, 21.47], [2.18, 8.2, 22.18], [2.18, 10.94, 23.58], [4.38, 12.24, 24.39], [2.2, 14.53, 24.55], [2.11, 8.5, 24.82], [4.3, 9.74, 24.92], [4.39, 12.82, 26.97], [2.35, 14.2, 27.54], [1.8, 8.26, 27.95], [3.78, 10.37, 29.1], [1.42, 11.62, 29.26], [1.74, 1.79, 42.98], [4.09, 16.04, 42.4], [-2.08, 14.82, 42.24], [4.0, 0.58, 40.88], [2.31, 15.87, 40.25], [0.57, 0.67, 39.83], [-2.25, 14.92, 38.52], [0.4, 15.93, 38.08], [3.04, 1.9, 37.63], [0.22, 0.64, 36.29], [-1.47, 15.89, 35.85], [5.52, 0.65, 35.43], [2.69, 1.91, 34.05], [-3.38, 15.93, 33.73], [-0.72, 14.99, 33.07], [5.26, 0.76, 31.8], [3.52, 15.77, 31.61], [1.64, 0.49, 31.06], [1.74, 8.29, 42.98], [-0.26, 6.29, 42.4], [2.27, 5.06, 42.24], [4.0, 7.08, 40.88], [6.66, 6.12, 40.25], [0.57, 7.17, 39.83], [2.11, 5.16, 38.52], [4.75, 6.17, 38.08], [3.04, 8.4, 37.63], [0.22, 7.14, 36.29], [2.88, 6.13, 35.85], [5.55, 7.12, 35.41], [2.74, 8.4, 34.07], [0.98, 6.16, 33.64], [3.64, 5.2, 33.07], [5.3, 7.22, 31.75], [-0.84, 6.0, 31.1], [2.02, 7.01, 31.12], [6.09, 5.04, 42.98], [4.09, 3.04, 42.4], [6.63, 1.81, 42.24], [-0.35, 3.83, 40.88], [2.31, 2.87, 40.25], [4.92, 3.92, 39.83], [6.46, 1.91, 38.52], [0.4, 2.92, 38.08], [-1.31, 5.15, 37.63], [4.57, 3.89, 36.29], [7.22, 2.87, 35.86], [1.17, 3.89, 35.41], [7.04, 5.13, 34.0], [5.31, 2.96, 33.64], [7.94, 1.92, 33.12], [0.83, 3.89, 31.83], [3.38, 2.76, 31.25], [5.84, 3.97, 30.83], [1.74, 14.8, 42.98], [-0.26, 12.79, 42.4], [2.27, 11.57, 42.24], [4.0, 13.59, 40.88], [-2.05, 12.62, 40.25], [0.57, 13.67, 39.83], [2.11, 11.66, 38.52], [4.75, 12.68, 38.08], [3.04, 14.9, 37.63], [0.22, 13.65, 36.29], [2.89, 12.62, 35.84], [-3.16, 13.64, 35.44], [2.69, 14.89, 34.12], [0.99, 12.69, 33.68], [3.67, 11.68, 33.08], [-3.42, 13.67, 31.78], [-0.71, 12.62, 31.48], [1.68, 13.74, 30.94], [-2.62, 11.55, 42.98], [4.09, 9.54, 42.4], [-2.08, 8.32, 42.24], [-0.35, 10.34, 40.88], [2.31, 9.37, 40.25], [4.92, 10.42, 39.83], [-2.25, 8.41, 38.52], [0.4, 9.42, 38.08], [-1.31, 11.65, 37.63], [4.57, 10.39, 36.29], [-1.46, 9.37, 35.83], [1.19, 10.39, 35.42], [-1.64, 11.66, 34.07], [5.37, 9.44, 33.66], [-0.7, 8.37, 33.06], [1.01, 10.46, 31.87], [3.63, 9.43, 31.3], [-2.17, 10.18, 31.08]], "largest_force_eV_per_A": 0.047}, "notes_on_the_results": {"warnings": ["The joined cell has rearranged, moving an atom of Ag in Ag₂BaS₂ by 1.9 Å, and another search could end elsewhere."]}, "run_times": ["structure search with the learned potential PET-MAD and D3 (230 atoms): 406 s on 16 vCPUs (AMD EPYC).", "r²SCAN+rVV10 potentials and edges of a bulk crystal in our DFT code (5 atoms): 6 s on 16 vCPUs (AMD EPYC).", "HSE06 band edges of a bulk crystal in our DFT code (5 atoms): 7 s on 16 vCPUs (AMD EPYC).", "r²SCAN+rVV10 relaxation of a slab in our DFT code, 3 runs (90 to 230 atoms): 401 to 1,127 s each on 16 vCPUs (Intel Xeon).", "r²SCAN+rVV10 single point of a slab in our DFT code (230 atoms): 623 s on 60 vCPUs (AMD EPYC).", "r²SCAN+rVV10 single point of a slab in our DFT code, 2 runs (90 to 140 atoms): 102 to 411 s each on 16 vCPUs (AMD EPYC, Intel Xeon)."]}